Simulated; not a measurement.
{"series": "On CdF₂(111), one Cd atom takes 1 of a neutral base", "what_changes": "the ligand", "about": "These values are gathered from the members' own records, and the series may have further members that aren't given here. A pair of members is compared in the methods that have both. The methods disagree on it if two put it in opposite orders, each by more than any stated margin, and it's otherwise too close to tell if one is within that margin. Signs are counted likewise. A percentage is null where the mean size is within the margin. Agreement between methods doesn't show that they're right.", "quantities": [{"quantity": "the energy to take up the last ligand, in eV", "methods_and_checks": ["A model of a step in thermal atomic layer etching. Materials and reagents are varied systematically, so this pair needn't be a known or workable etch. Each value is the energy of its equation's right side less the left, so a large positive one is a very unfavourable step. What isn't in square brackets is a gas. Each gas is the one written molecule, though some would condense or form dimers, as those of Al and Ga do strongly. Plane-wave PAW DFT, with no zero-point terms. Learned potentials proposed the structures, r²SCAN+rVV10 converged them, and any other method is a single point on those. RPBE has no dispersion term, so can put a state that dispersion binds, as it does a large adsorbed molecule, far too high. This sort of step hasn't been checked against measurements on surfaces. With two or more ligands on the atom, one search alone can miss a far lower form. "], "members": [{"member": "CO", "note": "[surface] + CO → [Cd with 1 CO].", "r²SCAN+rVV10": -0.4, "HSE06-D3(BJ)": -0.36, "rev-vdW-DF2": -0.32, "RPBE": 0.0, "ωB97M-V": -0.32}, {"member": "NH₃", "note": "[surface] + NH₃ → [Cd with 1 NH₃].", "r²SCAN+rVV10": -1.09, "HSE06-D3(BJ)": -1.06, "rev-vdW-DF2": -1.02, "RPBE": -0.6, "ωB97M-V": -1.02}, {"member": "TMEDA", "note": "[surface] + TMEDA → [Cd with 1 TMEDA]. TMEDA is tetramethylethylenediamine.", "r²SCAN+rVV10": -1.58, "HSE06-D3(BJ)": -1.38, "rev-vdW-DF2": -1.27, "RPBE": 0.39, "ωB97M-V": -1.51}, {"member": "py", "note": "[surface] + pyridine → [Cd with 1 py]. py is pyridine.", "r²SCAN+rVV10": -1.07, "HSE06-D3(BJ)": -1.03, "rev-vdW-DF2": -0.95, "RPBE": -0.26, "ωB97M-V": -1.01}], "agreement": {"margin": 0.03, "all methods but RPBE": {"on_each_member's_sign": {"agree": 4, "disagree": 0}, "on_each_pair's_order": {"agree": 5, "disagree": 0, "too_close_to_tell": 1}}, "all methods": {"on_each_member's_sign": {"agree": 2, "disagree": 1, "too_close_to_tell": 1}, "on_each_pair's_order": {"agree": 2, "disagree": 3, "too_close_to_tell": 1}}, "HSE06-D3(BJ) against r²SCAN+rVV10": {"on_each_member's_sign": {"agree": 4, "disagree": 0}, "on_each_pair's_order": {"agree": 5, "disagree": 0, "too_close_to_tell": 1}, "mean_difference": 0.0775, "mean_absolute_difference_as_percent_of_the_mean_size": 7.5, "mean_absolute_difference_in_changes_between_members_as_percent_of_their_mean_size": 14.3}, "rev-vdW-DF2 against r²SCAN+rVV10": {"on_each_member's_sign": {"agree": 4, "disagree": 0}, "on_each_pair's_order": {"agree": 5, "disagree": 0, "too_close_to_tell": 1}, "mean_difference": 0.145, "mean_absolute_difference_as_percent_of_the_mean_size": 14.0, "mean_absolute_difference_in_changes_between_members_as_percent_of_their_mean_size": 21.3}, "ωB97M-V against r²SCAN+rVV10": {"on_each_member's_sign": {"agree": 4, "disagree": 0}, "on_each_pair's_order": {"agree": 5, "disagree": 0, "too_close_to_tell": 1}, "mean_difference": 0.07, "mean_absolute_difference_as_percent_of_the_mean_size": 6.8, "mean_absolute_difference_in_changes_between_members_as_percent_of_their_mean_size": 1.7}, "RPBE against r²SCAN+rVV10": {"on_each_member's_sign": {"agree": 2, "disagree": 1, "too_close_to_tell": 1}, "on_each_pair's_order": {"agree": 2, "disagree": 3, "too_close_to_tell": 1}, "mean_difference": 0.918, "mean_absolute_difference_as_percent_of_the_mean_size": 88.6, "mean_absolute_difference_in_changes_between_members_as_percent_of_their_mean_size": 141.3}}}, {"quantity": "the energy for the atom to leave with its ligands, in eV", "methods_and_checks": ["A model of a step in thermal atomic layer etching. Materials and reagents are varied systematically, so this pair needn't be a known or workable etch. Each value is the energy of its equation's right side less the left, so a large positive one is a very unfavourable step. What isn't in square brackets is a gas. Each gas is the one written molecule, though some would condense or form dimers, as those of Al and Ga do strongly. Plane-wave PAW DFT, with no zero-point terms. Learned potentials proposed the structures, r²SCAN+rVV10 converged them, and any other method is a single point on those. RPBE has no dispersion term, so can put a state that dispersion binds, as it does a large adsorbed molecule, far too high. This sort of step hasn't been checked against measurements on surfaces. With two or more ligands on the atom, one search alone can miss a far lower form. "], "members": [{"member": "CO", "note": "[Cd with 1 CO] → [vacancy] + CdF₂(CO).", "r²SCAN+rVV10": 4.94, "HSE06-D3(BJ)": 4.37, "rev-vdW-DF2": 3.94, "RPBE": 2.34, "ωB97M-V": 4.84}, {"member": "NH₃", "note": "[Cd with 1 NH₃] → [vacancy] + CdF₂(NH₃).", "r²SCAN+rVV10": 5.03, "HSE06-D3(BJ)": 4.5, "rev-vdW-DF2": 4.08, "RPBE": 2.47, "ωB97M-V": 4.93}, {"member": "TMEDA", "note": "[Cd with 1 TMEDA] → [vacancy] + CdF₂(TMEDA).", "r²SCAN+rVV10": 4.7, "HSE06-D3(BJ)": 4.08, "rev-vdW-DF2": 3.63, "RPBE": 1.12, "ωB97M-V": 4.6}, {"member": "py", "note": "[Cd with 1 py] → [vacancy] + CdF₂(py).", "r²SCAN+rVV10": 4.85, "HSE06-D3(BJ)": 4.31, "rev-vdW-DF2": 3.85, "RPBE": 2.05, "ωB97M-V": 4.75}], "agreement": {"margin": 0.03, "all methods but RPBE": {"on_each_member's_sign": {"agree": 4, "disagree": 0}, "on_each_pair's_order": {"agree": 6, "disagree": 0}}, "all methods": {"on_each_member's_sign": {"agree": 4, "disagree": 0}, "on_each_pair's_order": {"agree": 6, "disagree": 0}}, "HSE06-D3(BJ) against r²SCAN+rVV10": {"on_each_member's_sign": {"agree": 4, "disagree": 0}, "on_each_pair's_order": {"agree": 6, "disagree": 0}, "mean_difference": -0.565, "mean_absolute_difference_as_percent_of_the_mean_size": 11.6, "mean_absolute_difference_in_changes_between_members_as_percent_of_their_mean_size": 27.8}, "rev-vdW-DF2 against r²SCAN+rVV10": {"on_each_member's_sign": {"agree": 4, "disagree": 0}, "on_each_pair's_order": {"agree": 6, "disagree": 0}, "mean_difference": -1.01, "mean_absolute_difference_as_percent_of_the_mean_size": 20.6, "mean_absolute_difference_in_changes_between_members_as_percent_of_their_mean_size": 33.3}, "ωB97M-V against r²SCAN+rVV10": {"on_each_member's_sign": {"agree": 4, "disagree": 0}, "on_each_pair's_order": {"agree": 6, "disagree": 0}, "mean_difference": -0.1, "mean_absolute_difference_as_percent_of_the_mean_size": 2.0, "mean_absolute_difference_in_changes_between_members_as_percent_of_their_mean_size": 0.0}, "RPBE against r²SCAN+rVV10": {"on_each_member's_sign": {"agree": 4, "disagree": 0}, "on_each_pair's_order": {"agree": 6, "disagree": 0}, "mean_difference": -2.89, "mean_absolute_difference_as_percent_of_the_mean_size": 59.1, "mean_absolute_difference_in_changes_between_members_as_percent_of_their_mean_size": 301.9}}}, {"quantity": "the energy of the whole removal from this site, in eV", "methods_and_checks": ["A model of a step in thermal atomic layer etching. Materials and reagents are varied systematically, so this pair needn't be a known or workable etch. Each value is the energy of its equation's right side less the left, so a large positive one is a very unfavourable step. What isn't in square brackets is a gas. Each gas is the one written molecule, though some would condense or form dimers, as those of Al and Ga do strongly. Plane-wave PAW DFT, with no zero-point terms. Learned potentials proposed the structures, r²SCAN+rVV10 converged them, and any other method is a single point on those. RPBE has no dispersion term, so can put a state that dispersion binds, as it does a large adsorbed molecule, far too high. This sort of step hasn't been checked against measurements on surfaces. With two or more ligands on the atom, one search alone can miss a far lower form. "], "members": [{"member": "CO", "note": "[surface] + CO → [vacancy] + CdF₂(CO).", "r²SCAN+rVV10": 4.54, "HSE06-D3(BJ)": 4.01, "rev-vdW-DF2": 3.61, "RPBE": 2.34, "ωB97M-V": 4.52}, {"member": "NH₃", "note": "[surface] + NH₃ → [vacancy] + CdF₂(NH₃).", "r²SCAN+rVV10": 3.95, "HSE06-D3(BJ)": 3.44, "rev-vdW-DF2": 3.07, "RPBE": 1.87, "ωB97M-V": 3.92}, {"member": "TMEDA", "note": "[surface] + TMEDA → [vacancy] + CdF₂(TMEDA).", "r²SCAN+rVV10": 3.12, "HSE06-D3(BJ)": 2.7, "rev-vdW-DF2": 2.36, "RPBE": 1.51, "ωB97M-V": 3.09}, {"member": "py", "note": "[surface] + pyridine → [vacancy] + CdF₂(py).", "r²SCAN+rVV10": 3.78, "HSE06-D3(BJ)": 3.27, "rev-vdW-DF2": 2.91, "RPBE": 1.79, "ωB97M-V": 3.74}], "agreement": {"margin": 0.03, "all methods but RPBE": {"on_each_member's_sign": {"agree": 4, "disagree": 0}, "on_each_pair's_order": {"agree": 6, "disagree": 0}}, "all methods": {"on_each_member's_sign": {"agree": 4, "disagree": 0}, "on_each_pair's_order": {"agree": 6, "disagree": 0}}, "HSE06-D3(BJ) against r²SCAN+rVV10": {"on_each_member's_sign": {"agree": 4, "disagree": 0}, "on_each_pair's_order": {"agree": 6, "disagree": 0}, "mean_difference": -0.493, "mean_absolute_difference_as_percent_of_the_mean_size": 12.8, "mean_absolute_difference_in_changes_between_members_as_percent_of_their_mean_size": 7.4}, "rev-vdW-DF2 against r²SCAN+rVV10": {"on_each_member's_sign": {"agree": 4, "disagree": 0}, "on_each_pair's_order": {"agree": 6, "disagree": 0}, "mean_difference": -0.86, "mean_absolute_difference_as_percent_of_the_mean_size": 22.4, "mean_absolute_difference_in_changes_between_members_as_percent_of_their_mean_size": 11.7}, "ωB97M-V against r²SCAN+rVV10": {"on_each_member's_sign": {"agree": 4, "disagree": 0}, "on_each_pair's_order": {"agree": 6, "disagree": 0}, "mean_difference": -0.03, "mean_absolute_difference_as_percent_of_the_mean_size": 0.8, "mean_absolute_difference_in_changes_between_members_as_percent_of_their_mean_size": 1.4}, "RPBE against r²SCAN+rVV10": {"on_each_member's_sign": {"agree": 4, "disagree": 0}, "on_each_pair's_order": {"agree": 6, "disagree": 0}, "mean_difference": -1.97, "mean_absolute_difference_as_percent_of_the_mean_size": 51.2, "mean_absolute_difference_in_changes_between_members_as_percent_of_their_mean_size": 42.0}}}, {"quantity": "the energy of the whole removal from the bulk crystal, in eV", "methods_and_checks": ["A model of a step in thermal atomic layer etching. Materials and reagents are varied systematically, so this pair needn't be a known or workable etch. Each value is the energy of its equation's right side less the left, so a large positive one is a very unfavourable step. What isn't in square brackets is a gas. Each gas is the one written molecule, though some would condense or form dimers, as those of Al and Ga do strongly. Plane-wave PAW DFT, with no zero-point terms. Learned potentials proposed the structures, r²SCAN+rVV10 converged them, and any other method is a single point on those. RPBE has no dispersion term, so can put a state that dispersion binds, as it does a large adsorbed molecule, far too high. This sort of step hasn't been checked against measurements on surfaces. With two or more ligands on the atom, one search alone can miss a far lower form. "], "members": [{"member": "CO", "note": "[Cd's share of the crystal] + CO → CdF₂(CO).", "r²SCAN+rVV10": 3.07, "HSE06-D3(BJ)": 2.74, "rev-vdW-DF2": 2.36, "RPBE": 1.43, "ωB97M-V": 3.0}, {"member": "NH₃", "note": "[Cd's share of the crystal] + NH₃ → CdF₂(NH₃).", "r²SCAN+rVV10": 2.47, "HSE06-D3(BJ)": 2.17, "rev-vdW-DF2": 1.81, "RPBE": 0.96, "ωB97M-V": 2.4}, {"member": "TMEDA", "note": "[Cd's share of the crystal] + TMEDA → CdF₂(TMEDA).", "r²SCAN+rVV10": 1.64, "HSE06-D3(BJ)": 1.43, "rev-vdW-DF2": 1.11, "RPBE": 0.6, "ωB97M-V": 1.58}, {"member": "py", "note": "[Cd's share of the crystal] + pyridine → CdF₂(py).", "r²SCAN+rVV10": 2.3, "HSE06-D3(BJ)": 2.01, "rev-vdW-DF2": 1.65, "RPBE": 0.88, "ωB97M-V": 2.23}], "agreement": {"margin": 0.03, "all methods but RPBE": {"on_each_member's_sign": {"agree": 4, "disagree": 0}, "on_each_pair's_order": {"agree": 6, "disagree": 0}}, "all methods": {"on_each_member's_sign": {"agree": 4, "disagree": 0}, "on_each_pair's_order": {"agree": 6, "disagree": 0}}, "HSE06-D3(BJ) against r²SCAN+rVV10": {"on_each_member's_sign": {"agree": 4, "disagree": 0}, "on_each_pair's_order": {"agree": 6, "disagree": 0}, "mean_difference": -0.282, "mean_absolute_difference_as_percent_of_the_mean_size": 11.9, "mean_absolute_difference_in_changes_between_members_as_percent_of_their_mean_size": 8.3}, "rev-vdW-DF2 against r²SCAN+rVV10": {"on_each_member's_sign": {"agree": 4, "disagree": 0}, "on_each_pair's_order": {"agree": 6, "disagree": 0}, "mean_difference": -0.637, "mean_absolute_difference_as_percent_of_the_mean_size": 26.9, "mean_absolute_difference_in_changes_between_members_as_percent_of_their_mean_size": 12.3}, "ωB97M-V against r²SCAN+rVV10": {"on_each_member's_sign": {"agree": 4, "disagree": 0}, "on_each_pair's_order": {"agree": 6, "disagree": 0}, "mean_difference": -0.0675, "mean_absolute_difference_as_percent_of_the_mean_size": 2.8, "mean_absolute_difference_in_changes_between_members_as_percent_of_their_mean_size": 0.7}, "RPBE against r²SCAN+rVV10": {"on_each_member's_sign": {"agree": 4, "disagree": 0}, "on_each_pair's_order": {"agree": 6, "disagree": 0}, "mean_difference": -1.4, "mean_absolute_difference_as_percent_of_the_mean_size": 59.2, "mean_absolute_difference_in_changes_between_members_as_percent_of_their_mean_size": 42.4}}}]}